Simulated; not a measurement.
{"subject": "Diffusion of the Mo interstitial along the coincidence interface of tetragonal MoSi2(110) with bcc Ta(110)", "series": ["Interstitials diffusing along the coincidence interface of tetragonal MoSi2(110) with bcc Ta(110), in which the moving element changes", "Diffusion of the Mo interstitial along interfaces of MoSi2 (C11b), in which the liner or cap changes"], "method": "Plane-wave PAW r²SCAN, at a cutoff of 450 eV, with no spin–orbit coupling, zero-point energy, tunnelling or entropy. The periodic cell has 164 sites and one defect, 9.1 Å from its images. Its size is fixed, as are the atoms at its second interface, 13.6 Å away through the MoSi2 and 9.5 Å on the other side. The perfect crystal's cell has 81 sites, and meshes that are about as dense. The perfect crystal's lowest form was also relaxed in r²SCAN in a cell of 432 sites. That changes its lowest energy by -0.38 eV in r²SCAN, -0.35 eV in PBEsol and -0.33 eV in RPBE, and the segregation energies count from there. The perfect crystal's barriers are still the smaller cell's. A learned potential proposed the defect's forms and the hops between them, some of several atoms at once, from 4.5 Å into the MoSi2, where heights are negative, to 1.0 Å beyond the interface. An optimiser of ours then relaxed on r²SCAN's forces the forms that might be lowest, and the forms and saddles of the lowest routes, aiming at 0.03 eV/Å, on 4 k-points and with a Gaussian smearing of 0.25 eV. Those runs had no spin. Hops in which atoms pass from site to site in a ring round the cell, or that take an antisite about half its width from the rest of the defect, were left out. Each relaxed hop was traced from end to end, in steps that move no atom by more than about 1 Å, so a short one may have no points but its ends and its top. No frequencies were calculated. Each energy is a single point on 22 k-points, with a search for lower electronic states, extrapolated from a smearing of 0.15 eV. There the program solves a few k-points and interpolates to the rest, and the search's trials take a coarser mesh. The other methods are such single points on r²SCAN's deciding structures, on 22 k-points, scaled to their own volume of MoSi2: PBEsol (300 eV, lengths × 0.9978) and RPBE (300 eV, lengths × 1.0101). Lengths, charges and moments are r²SCAN's. A route is a chain of hops that carries the defect on without end, at least partly along the named direction, and its migration barrier is its highest point over that defect's lowest form. Forms with Mo on the other element's site, beside an extra atom of that, were sought too, and a barrier counts from one if it's lowest. Hops to them weren't sought systematically, though any that turned up count, and that atom wasn't followed away. The clean interface has the crystal's composition, and a strongly bound defect may mean that a real one doesn't. Each migration barrier counts from the lowest state in its own cell, so where the interface binds the mover it can have a higher one than the crystal and still carry more.", "known_errors": "In random cases without a gap, a second search, twice as hard and on another potential, changed the easiest direction's value by 0.03 eV on average (2% of the mean value), and by over 0.1 eV in 4 of 32, and the other direction's by 0.02 eV on average (1% of the mean value), and by over 0.1 eV in 3 of 32. In tests, mostly of metals' grain boundaries, a new search in a cell of about twice the area changed the easiest direction's value by 0.15 eV on average (8% of the mean value), and by over 0.1 eV in 7 of 12, and the other direction's by 0.13 eV on average (6% of the mean value), and by over 0.1 eV in 3 of 11. One ordered boundary or interface at 0 K isn't a real one, which is more disordered and has many routes. In MoSi2 and WSi2 a defect's energy can converge slowly with the cell's size. So a weak binding's sign may differ at a lower coverage. ", "lab_check": "This sort missed its lab check, of activation energies along wires' interfaces. Differences between liners or caps were off by 0.39 eV, or 128% of their measured size. Real liners and caps are often amorphous, and ours are crystals.", "clean_interface": {"method": "r²SCAN", "surface_cells_of_wire_and_partner": [3, 7], "angle_between_their_shortest_lattice_vectors_deg": 24.7, "wire_strain_percent": 0, "partner_principal_strains_percent": [1.4, -3.1], "wire_thickness_A": 13.6, "partner_thickness_A": 9.4, "wire_atoms_in_a_full_layer": 18, "wire_atoms_added_at_the_interface": 0, "wires_outer_layers": [{"atoms": 18, "spacing_from_the_partners_first_layer_A": 2.33}], "pairs_across_the_interface": {"Mo-Ta": {"shortest_A": 2.72, "within_3.89_A": {"pairs_per_nm2": 18.8, "mean_A": 3.07}}, "Si-Ta": {"shortest_A": 2.63, "within_3.37_A": {"pairs_per_nm2": 26.4, "mean_A": 2.77}}}, "work_of_separation_J_m2": 4.39, "work_of_parting_one_layer_within_the_wire_J_m2": 3.89, "found_by": "learned potentials' searches over translations and the number of the wire's formula units, with the lowest forms relaxed in r²SCAN. The orientation and termination were chosen, and the interface was kept sharp."}, "doubts": ["Some of these results are doubtful; see the notes after them."], "in_the_perfect_crystal": [{"defect": "the Mo interstitial", "searched": {"PET-MAD": {"starts": 139, "forms": 4, "paths": 964}, "r²SCAN": {"forms": 5, "paths": 8, "further_tops_looked_at": 7}}, "forms": [{"form": "A", "atoms_between_sites": ["Mo", "Si"], "Mo_atom_farthest_off_a_site": {"neighbours_A": {"Si": [2.34, 2.35, 2.35, 2.38, 2.76], "Mo": [2.48, 2.48, 2.82]}, "next_atom_beyond_those_A": 3.3, "Voronoi_volume_A3": 13.0, "from_the_nearest_Mo_site_A": 2.22}, "host_atoms_well_off_their_sites": 2, "over_the_lowest_form_eV": {"r²SCAN": 0.0}}, {"form": "B", "antisites": ["Mo on Si"], "atoms_between_sites": ["Si", "Si"], "Mo_atom_farthest_off_a_site": {"neighbours_A": {"Si": [2.49, 2.56, 2.76, 2.76, 2.89, 2.89, 2.98], "Mo": [2.59, 2.6, 2.77, 2.77, 2.97]}, "next_atom_beyond_those_A": 3.25, "Voronoi_volume_A3": 14.7, "from_the_nearest_Mo_site_A": 2.32}, "host_atoms_well_off_their_sites": 2, "over_the_lowest_form_eV": {"r²SCAN": 0.96}}, {"form": "C", "antisites": ["Mo on Si"], "atoms_between_sites": ["Si"], "Mo_atom_farthest_off_a_site": {"neighbours_A": {"Mo": [2.57, 2.75, 2.75, 2.76, 2.76], "Si": [2.57, 2.58, 2.62, 2.63, 2.63, 2.63, 2.7, 3.21, 3.22]}, "next_atom_beyond_those_A": 4.05, "Voronoi_volume_A3": 13.3, "from_the_nearest_Mo_site_A": 2.49, "moment_muB": 0.65}, "host_atoms_well_off_their_sites": 2, "over_the_lowest_form_eV": {"r²SCAN": 0.97}}, {"form": "D", "atoms_between_sites": ["Mo", "Si", "Si"], "Mo_atom_farthest_off_a_site": {"neighbours_A": {"Si": [2.11, 2.11, 2.63, 2.63, 2.63, 2.63], "Mo": [2.49, 2.49]}, "next_atom_beyond_those_A": 3.17, "Voronoi_volume_A3": 12.2, "from_the_nearest_Mo_site_A": 2.26, "Bader_charge_e": -0.87}, "host_atoms_well_off_their_sites": 1, "over_the_lowest_form_eV": {"r²SCAN": 1.38}}], "main_hops": [{"hop": 1, "between_forms": ["A", "A"], "atoms_that_move_A": [["Si", 1.44], ["Si", 1.44], ["Mo", 1.35]], "Si_at_the_top": {"neighbours_A": {"Mo": [2.27, 2.42, 2.42, 2.51], "Si": [2.35, 2.35, 2.54, 2.74]}, "next_atom_beyond_those_A": 3.19, "Voronoi_volume_A3": 12.5, "Bader_charge_e": 0.15}, "top_over_its_two_ends_eV": {"r²SCAN": [0.81, 0.81]}, "top_over_the_lowest_form_eV": {"r²SCAN": 0.81}}, {"hop": 2, "between_forms": ["A", "A"], "atoms_that_move_A": [["Si", 1.93], ["Mo", 1.31]], "Si_at_the_top": {"neighbours_A": {"Mo": [2.12, 2.17], "Si": [2.25]}, "next_atom_beyond_those_A": 2.55, "Voronoi_volume_A3": 11.7, "Bader_charge_e": 0.57}, "top_over_its_two_ends_eV": {"r²SCAN": [1.38, 1.38]}, "top_over_the_lowest_form_eV": {"r²SCAN": 1.38}}], "lowest_route_in_any_direction": {"hops_in_a_repeat": 3, "repeat_A": 3.2, "highest_hop": 2, "migration_barrier_eV": {"r²SCAN": 1.38, "PBEsol": 1.23, "RPBE": 1.26}}}], "at_the_interface": [{"defect": "the Mo interstitial", "searched": {"PET-MAD": {"starts": 237, "forms": 22, "paths": 1211}, "r²SCAN": {"forms": 10, "paths": 3, "further_tops_looked_at": 24}}, "forms": [{"form": "A", "antisites": ["Mo on Si"], "atoms_between_sites": ["Si", "Si"], "Mo_atom_farthest_off_a_site": {"height_A": -0.49, "neighbours_A": {"Si": [2.31, 2.61, 2.64], "Ta": [2.41, 2.67, 2.94], "Mo": [2.67, 2.78, 2.86]}, "next_atom_beyond_those_A": 3.1, "Voronoi_volume_A3": 14.7, "from_the_nearest_Mo_site_A": 2.63}, "host_atoms_well_off_their_sites": 2, "over_the_lowest_form_eV": {"r²SCAN": 0.0}}, {"form": "B", "atoms_between_sites": ["Mo", "Si"], "Mo_atom_farthest_off_a_site": {"height_A": -0.46, "neighbours_A": {"Si": [2.38, 2.54, 2.61], "Mo": [2.5], "Ta": [2.59, 2.64, 2.64]}, "next_atom_beyond_those_A": 2.91, "Voronoi_volume_A3": 14.4, "from_the_nearest_Mo_site_A": 2.27}, "host_atoms_well_off_their_sites": 2, "over_the_lowest_form_eV": {"r²SCAN": 0.17}}, {"form": "C", "antisites": ["Mo on Si"], "atoms_between_sites": ["Si", "Si"], "Mo_atom_farthest_off_a_site": {"height_A": -0.44, "neighbours_A": {"Si": [2.31, 2.63, 2.65], "Ta": [2.42, 2.71, 2.78], "Mo": [2.7, 2.8, 2.86]}, "next_atom_beyond_those_A": 3.01, "Voronoi_volume_A3": 14.6, "from_the_nearest_Mo_site_A": 2.67}, "host_atoms_well_off_their_sites": 2, "over_the_lowest_form_eV": {"r²SCAN": 0.35}}, {"form": "D", "atoms_between_sites": ["Mo"], "Mo_atom_farthest_off_a_site": {"height_A": 0.71, "neighbours_A": {"Ta": [2.37, 2.37, 2.48, 2.48, 2.82], "Si": [2.47, 2.47], "Mo": [2.97, 2.98]}, "next_atom_beyond_those_A": 3.89, "Voronoi_volume_A3": 13.4, "from_the_nearest_Mo_site_A": 3.01, "Bader_charge_e": -0.79}, "host_atoms_well_off_their_sites": 1, "over_the_lowest_form_eV": {"r²SCAN": 0.55}}, {"form": "E", "atoms_between_sites": ["Mo", "Ta", "Ta"], "Mo_atom_farthest_off_a_site": {"height_A": 0.87, "neighbours_A": {"Ta": [2.29, 2.29]}, "next_atom_beyond_those_A": 2.53, "Voronoi_volume_A3": 14.5, "from_the_nearest_Mo_site_A": 3.06, "Bader_charge_e": -0.57}, "host_atoms_well_off_their_sites": 1, "over_the_lowest_form_eV": {"r²SCAN": 0.56}}, {"form": "F", "atoms_between_sites": ["Mo", "Ta"], "Mo_atom_farthest_off_a_site": {"height_A": 0.78, "neighbours_A": {"Ta": [2.3, 2.33, 2.63, 2.81, 2.86], "Si": [2.4, 2.72]}, "next_atom_beyond_those_A": 2.97, "Voronoi_volume_A3": 14.4, "from_the_nearest_Mo_site_A": 2.84, "Bader_charge_e": -0.61}, "host_atoms_well_off_their_sites": 2, "over_the_lowest_form_eV": {"r²SCAN": 0.63}}, {"form": "G", "atoms_between_sites": ["Mo", "Ta"], "Mo_atom_farthest_off_a_site": {"height_A": 0.76, "neighbours_A": {"Ta": [2.37, 2.4, 2.42, 2.54, 2.79], "Si": [2.44, 2.57], "Mo": [2.88]}, "next_atom_beyond_those_A": 3.17, "Voronoi_volume_A3": 13.8, "from_the_nearest_Mo_site_A": 2.9, "Bader_charge_e": -0.72}, "host_atoms_well_off_their_sites": 1, "over_the_lowest_form_eV": {"r²SCAN": 0.7}}, {"form": "H", "atoms_between_sites": ["Mo", "Ta"], "Mo_atom_farthest_off_a_site": {"height_A": 0.53, "neighbours_A": {"Ta": [2.3, 2.56, 2.68, 2.68], "Si": [2.41, 2.45], "Mo": [2.58]}, "next_atom_beyond_those_A": 3.1, "Voronoi_volume_A3": 14.5, "from_the_nearest_Mo_site_A": 2.44, "Bader_charge_e": -0.5}, "host_atoms_well_off_their_sites": 2, "over_the_lowest_form_eV": {"r²SCAN": 0.86}}, {"form": "I", "atoms_between_sites": ["Mo", "Ta"], "Mo_atom_farthest_off_a_site": {"height_A": 0.88, "neighbours_A": {"Ta": [2.26, 2.4, 2.57, 2.75, 2.78], "Mo": [2.52], "Si": [2.69, 2.78]}, "next_atom_beyond_those_A": 3.31, "Voronoi_volume_A3": 14.5, "from_the_nearest_Mo_site_A": 2.35, "Bader_charge_e": -0.62}, "host_atoms_well_off_their_sites": 2, "over_the_lowest_form_eV": {"r²SCAN": 0.9}}], "main_hops": [{"hop": 1, "between_forms": ["D", "I"], "atoms_that_move_A": [["Mo", 2.09]], "Mo_at_the_top": {"height_A": 1.05, "neighbours_A": {"Ta": [2.28, 2.33]}, "next_atom_beyond_those_A": 2.56, "Voronoi_volume_A3": 14.9, "Bader_charge_e": -0.63}, "top_over_its_two_ends_eV": {"r²SCAN": [0.55, 0.2]}, "top_over_the_lowest_form_eV": {"r²SCAN": 1.1}}, {"hop": 2, "between_forms": ["E", "I"], "atoms_that_move_A": [["Mo", 4.77], ["Ta", 1.0], ["Ta", 0.86], ["Ta", 0.83]], "Mo_at_the_top": {"height_A": 0.98, "neighbours_A": {"Ta": [2.38, 2.42, 2.46, 2.6, 2.65], "Mo": [2.56], "Si": [2.82, 2.84]}, "next_atom_beyond_those_A": 3.48, "Voronoi_volume_A3": 14.7, "Bader_charge_e": -0.68}, "top_over_its_two_ends_eV": {"r²SCAN": [0.86, 0.52]}, "top_over_the_lowest_form_eV": {"r²SCAN": 1.41}}], "lowest_route_along_[-111]": {"hops_in_a_repeat": 4, "repeat_A": {"[-111]": 11.28, "the normal to [-111]": 3.92}, "highest_hop": 2, "migration_barrier_eV": {"r²SCAN": 1.41, "PBEsol": 1.16, "RPBE": 1.38}}, "lowest_route_along_the_normal_to_[-111]": {"hops_in_a_repeat": 4, "repeat_A": {"[-111]": 11.28, "the normal to [-111]": 3.92}, "highest_hop": 2, "migration_barrier_eV": {"r²SCAN": 1.41, "PBEsol": 1.16, "RPBE": 1.38}}}], "result": {"in the perfect crystal": {"migration_barrier_eV": {"r²SCAN": 1.38, "PBEsol": 1.23, "RPBE": 1.26}}, "along [-111]": {"migration_barrier_eV": {"r²SCAN": 1.41, "PBEsol": 1.16, "RPBE": 1.38}}, "along the normal to [-111]": {"migration_barrier_eV": {"r²SCAN": 1.41, "PBEsol": 1.16, "RPBE": 1.38}}, "segregation_energy_eV_negative_if_bound": {"r²SCAN": -3.31, "PBEsol": -3.38, "RPBE": -3.02}, "easiest_top_over_the_lowest_state_in_the_perfect_crystal_eV": {"r²SCAN": -1.9, "PBEsol": -2.22, "RPBE": -1.64}, "easiest_direction_less_the_perfect_crystal_eV": {"r²SCAN": 0.03, "PBEsol": -0.07, "RPBE": 0.12}, "agreement": "The methods disagree on the sign. In PBEsol the migration barrier is lower along the interface. In RPBE the migration barrier is higher along the interface. In r²SCAN the difference is within 0.05 eV of zero. They span 0.19 eV, or 158% of the largest.", "with_the_segregation_energy_counted": {"about": "That difference plus the segregation energy is the change in the activation energy of the flux that this defect carries, while it's dilute and in equilibrium with the perfect crystal. A strongly bound one soon fills its sites, and then gains less. Another defect may carry more.", "easiest_direction_less_the_perfect_crystal_eV": {"r²SCAN": -3.28, "PBEsol": -3.45, "RPBE": -2.9}, "agreement": "The methods agree on the sign. In r²SCAN, PBEsol and RPBE that flux has a lower activation energy along the interface. They span 0.55 eV, or 16% of the largest."}, "log10_rates": {"about": "The common logarithm of (kT/h) exp(−E/kT), per second, with that migration barrier as E. The prefactor is assumed, and entropies and correlation are left out, so it may be off by a few powers of ten. It's for a defect that is already there.", "at_100_C": {"easiest direction": {"r²SCAN": -6.2, "PBEsol": -2.8, "RPBE": -5.7, "spread": 3.4}, "perfect crystal": {"r²SCAN": -5.7, "PBEsol": -3.7, "RPBE": -4.1, "spread": 2.0}}, "at_400_C": {"easiest direction": {"r²SCAN": 2.6, "PBEsol": 4.5, "RPBE": 2.8, "spread": 1.9}, "perfect crystal": {"r²SCAN": 2.8, "PBEsol": 3.9, "RPBE": 3.7, "spread": 1.1}}}}, "structures": {"of": "the Mo interstitial, at the interface, relaxed in r²SCAN", "cell_A": [[-4.5389, 7.8367, 0.0], [-9.0132, -7.8367, 0.0], [0.0, 0.0, 23.0665]], "interface_at_z_A": 11.53, "symbols": "Si Si Si Si Si Si Ta Ta Ta Ta Ta Ta Ta Si Si Si Si Si Si Ta Ta Ta Ta Ta Ta Ta Mo Mo Mo Mo Mo Mo Si Si Si Si Si Si Si Si Si Si Si Si Si Si Si Si Si Si Si Si Si Si Si Si Si Si Si Si Si Si Ta Ta Ta Ta Ta Ta Ta Ta Ta Ta Ta Ta Ta Ta Ta Ta Ta Ta Ta Ta Ta Si Si Si Si Si Si Si Si Si Si Si Si Si Si Si Si Si Si Si Si Si Si Si Si Si Si Si Si Si Si Ta Ta Ta Ta Ta Ta Ta Ta Ta Ta Ta Ta Ta Ta Ta Ta Ta Ta Ta Ta Ta Mo Mo Mo Mo Mo Mo Mo Mo Mo Mo Mo Mo Mo Mo Mo Mo Mo Mo Mo Mo Mo Mo Mo Mo Mo Mo Mo Mo Mo Mo Mo", "lowest_form_A": [[4.13, 6.5, 22.04], [4.17, 3.78, 22.1], [6.46, 10.2, 22.12], [6.4, 7.73, 22.12], [1.95, 2.39, 22.1], [-0.28, 3.59, 22.04], [5.0, 8.04, 19.82], [7.56, 7.0, 19.84], [-1.15, 2.05, 19.82], [-0.79, 4.87, 19.8], [1.75, 3.68, 19.73], [2.1, 6.41, 19.73], [4.64, 5.22, 19.8], [6.4, 2.58, 22.04], [6.44, -0.14, 22.1], [8.73, 6.28, 22.12], [8.67, 3.81, 22.12], [4.22, -1.53, 22.1], [1.99, -0.33, 22.04], [7.27, 4.12, 19.82], [9.84, 3.08, 19.84], [1.12, -1.87, 19.82], [1.48, 0.95, 19.8], [4.02, -0.24, 19.73], [4.37, 2.49, 19.73], [6.91, 1.3, 19.8], [1.92, 5.04, 22.15], [4.14, 9.02, 22.21], [-0.3, 1.06, 22.21], [4.19, 1.12, 22.15], [6.42, 5.1, 22.21], [1.97, -2.85, 22.21], [3.05, 8.33, 1.3], [3.05, 5.71, 1.28], [7.56, 8.31, 1.32], [5.3, 9.61, 1.32], [0.81, 4.37, 1.28], [0.81, 1.76, 1.3], [4.2, 6.35, 3.55], [4.18, 3.73, 3.55], [6.45, 10.27, 3.56], [6.43, 7.65, 3.55], [1.96, 2.44, 3.55], [-0.33, 3.73, 3.54], [3.07, 8.32, 5.8], [3.07, 5.68, 5.8], [7.57, 8.32, 5.8], [5.3, 9.61, 5.82], [0.84, 4.37, 5.79], [0.8, 1.78, 5.8], [4.2, 6.36, 8.07], [4.22, 3.71, 8.11], [6.42, 10.29, 8.07], [6.43, 7.66, 8.06], [1.97, 2.45, 8.13], [-0.32, 3.69, 8.11], [3.02, 8.46, 10.42], [3.09, 5.77, 10.34], [7.59, 8.25, 10.35], [5.27, 9.72, 10.36], [0.93, 4.37, 10.43], [0.85, 1.67, 10.4], [0.26, 3.01, 12.73], [0.63, 5.74, 12.95], [3.18, 4.52, 12.73], [3.47, 7.21, 12.67], [6.1, 6.1, 12.65], [6.4, 8.93, 12.64], [0.0, 0.16, 12.67], [7.82, 9.82, 15.08], [-0.87, 4.77, 15.2], [1.74, 3.68, 15.15], [2.11, 6.46, 15.14], [4.67, 5.34, 15.11], [4.97, 8.1, 15.05], [7.53, 7.02, 15.09], [6.41, 8.96, 17.41], [8.97, 7.85, 17.46], [0.28, 2.82, 17.42], [0.62, 5.6, 17.44], [3.24, 4.49, 17.42], [3.55, 7.27, 17.4], [6.12, 6.16, 17.43], [5.31, 4.41, 1.3], [5.32, 1.8, 1.28], [9.83, 4.39, 1.31], [7.57, 5.69, 1.31], [3.08, 0.45, 1.28], [3.08, -2.16, 1.3], [6.46, 2.44, 3.56], [6.46, -0.19, 3.52], [8.7, 6.35, 3.53], [8.7, 3.73, 3.55], [4.23, -1.48, 3.53], [1.94, -0.19, 3.53], [5.33, 4.39, 5.82], [5.32, 1.77, 5.83], [9.85, 4.39, 5.8], [7.56, 5.68, 5.8], [3.11, 0.48, 5.77], [3.06, -2.15, 5.75], [6.45, 2.45, 8.06], [6.49, -0.16, 8.08], [8.7, 6.33, 8.05], [8.71, 3.74, 8.07], [4.43, -1.67, 7.8], [1.79, -0.02, 7.86], [5.28, 4.54, 10.42], [5.34, 1.8, 10.34], [9.91, 4.35, 10.36], [7.53, 5.76, 10.34], [3.06, -1.06, 9.39], [3.44, -2.52, 11.15], [2.44, -1.07, 13.05], [2.8, 1.83, 13.07], [5.45, 0.59, 12.84], [5.74, 3.3, 12.7], [8.36, 2.17, 12.65], [8.68, 5.07, 12.63], [2.13, -3.95, 12.8], [10.06, 5.86, 15.17], [1.36, 0.85, 15.22], [4.03, -0.24, 15.24], [4.39, 2.57, 15.18], [6.94, 1.41, 15.11], [7.24, 4.21, 15.05], [9.79, 3.05, 15.12], [8.67, 5.04, 17.42], [11.25, 3.92, 17.47], [2.56, -1.11, 17.46], [2.88, 1.7, 17.45], [5.51, 0.58, 17.44], [5.82, 3.37, 17.41], [8.39, 2.23, 17.44], [3.06, 3.08, 1.28], [5.3, 7.02, 1.31], [-1.44, 3.07, 1.31], [1.94, 5.04, 3.55], [4.18, 8.96, 3.56], [-0.31, 1.12, 3.56], [3.07, 3.08, 5.81], [5.31, 7.0, 5.8], [-1.44, 3.08, 5.8], [1.99, 5.01, 8.08], [4.17, 8.98, 8.06], [-0.33, 1.13, 8.06], [3.09, 3.12, 10.34], [5.3, 7.07, 10.24], [-1.42, 3.03, 10.26], [5.33, -0.84, 1.28], [7.57, 3.1, 1.31], [0.83, -0.85, 1.31], [4.21, 1.12, 3.54], [6.44, 5.04, 3.56], [1.95, -2.8, 3.55], [5.36, -0.83, 5.76], [7.58, 3.08, 5.8], [0.81, -0.83, 5.77], [4.19, 1.09, 8.06], [6.45, 5.06, 8.06], [1.97, -2.82, 8.0], [5.41, -0.83, 10.26], [7.55, 3.14, 10.25], [0.77, -0.88, 10.24], [3.12, 0.55, 11.04]], "top_of_the_easiest_route_A": [[4.13, 6.5, 22.04], [4.17, 3.78, 22.1], [6.46, 10.2, 22.12], [6.4, 7.73, 22.12], [1.95, 2.39, 22.1], [-0.28, 3.59, 22.04], [5.0, 8.04, 19.82], [7.56, 7.0, 19.84], [-1.15, 2.05, 19.82], [-0.79, 4.87, 19.8], [1.75, 3.68, 19.73], [2.1, 6.41, 19.73], [4.64, 5.22, 19.8], [6.4, 2.58, 22.04], [6.44, -0.14, 22.1], [8.73, 6.28, 22.12], [8.67, 3.81, 22.12], [4.22, -1.53, 22.1], [1.99, -0.33, 22.04], [7.27, 4.12, 19.82], [9.84, 3.08, 19.84], [1.12, -1.87, 19.82], [1.48, 0.95, 19.8], [4.02, -0.24, 19.73], [4.37, 2.49, 19.73], [6.91, 1.3, 19.8], [1.92, 5.04, 22.15], [4.14, 9.02, 22.21], [-0.3, 1.06, 22.21], [4.19, 1.12, 22.15], [6.42, 5.1, 22.21], [1.97, -2.85, 22.21], [3.03, 8.34, 1.31], [3.03, 5.72, 1.29], [7.55, 8.32, 1.32], [5.29, 9.62, 1.32], [0.8, 4.38, 1.29], [0.8, 1.77, 1.31], [4.16, 6.38, 3.56], [4.15, 3.75, 3.56], [6.42, 10.3, 3.56], [6.4, 7.67, 3.56], [1.93, 2.46, 3.56], [-0.36, 3.75, 3.56], [3.02, 8.34, 5.82], [3.01, 5.72, 5.82], [7.54, 8.35, 5.81], [5.26, 9.64, 5.82], [0.78, 4.43, 5.82], [0.77, 1.81, 5.82], [4.13, 6.4, 8.07], [4.14, 3.79, 8.1], [6.39, 10.32, 8.07], [6.39, 7.69, 8.05], [1.9, 2.47, 8.09], [-0.38, 3.76, 8.07], [2.98, 8.44, 10.4], [2.98, 5.75, 10.4], [7.52, 8.29, 10.28], [5.22, 9.75, 10.35], [0.71, 4.43, 10.31], [0.82, 1.72, 10.38], [0.36, 3.04, 12.65], [1.11, 5.59, 12.71], [3.41, 4.39, 12.8], [3.59, 7.18, 12.7], [6.03, 6.09, 12.68], [6.31, 8.9, 12.64], [-0.17, 0.46, 12.6], [7.88, 9.8, 15.07], [-0.75, 4.76, 15.06], [1.78, 3.6, 15.11], [2.2, 6.41, 15.17], [4.71, 5.28, 15.16], [5.05, 8.07, 15.13], [7.64, 6.97, 15.02], [6.47, 8.94, 17.42], [9.03, 7.84, 17.4], [0.32, 2.8, 17.4], [0.64, 5.57, 17.42], [3.24, 4.46, 17.43], [3.58, 7.25, 17.43], [6.17, 6.15, 17.45], [5.3, 4.42, 1.31], [5.3, 1.81, 1.29], [9.82, 4.4, 1.32], [7.56, 5.7, 1.32], [3.06, 0.46, 1.28], [3.07, -2.15, 1.31], [6.44, 2.46, 3.56], [6.42, -0.17, 3.56], [8.69, 6.38, 3.56], [8.67, 3.75, 3.56], [4.2, -1.46, 3.56], [1.91, -0.17, 3.56], [5.29, 4.42, 5.82], [5.28, 1.8, 5.82], [9.81, 4.43, 5.82], [7.52, 5.72, 5.81], [3.06, 0.51, 5.81], [3.04, -2.12, 5.82], [6.41, 2.48, 8.08], [6.42, -0.13, 8.09], [8.64, 6.38, 8.03], [8.66, 3.78, 8.07], [4.17, -1.46, 8.08], [1.92, -0.14, 8.03], [5.23, 4.55, 10.42], [5.26, 1.83, 10.36], [9.77, 4.44, 10.39], [7.49, 5.79, 10.36], [3.05, 0.45, 10.33], [3.02, -2.18, 10.42], [3.46, -0.94, 12.76], [2.82, 1.69, 12.7], [5.68, 0.59, 12.74], [5.78, 3.24, 12.66], [8.36, 2.04, 12.68], [8.33, 4.72, 12.74], [2.13, -4.01, 12.71], [10.2, 5.8, 15.12], [1.48, 0.78, 15.03], [4.17, -0.27, 15.23], [4.37, 2.5, 15.1], [6.97, 1.35, 15.15], [7.24, 4.12, 15.18], [9.83, 3.01, 15.14], [8.72, 5.02, 17.45], [11.29, 3.92, 17.44], [2.6, -1.12, 17.44], [2.88, 1.66, 17.41], [5.52, 0.56, 17.44], [5.82, 3.34, 17.42], [8.43, 2.21, 17.46], [3.05, 3.1, 1.28], [5.28, 7.03, 1.32], [-1.46, 3.08, 1.32], [1.9, 5.06, 3.56], [4.15, 8.98, 3.57], [-0.34, 1.14, 3.57], [3.03, 3.11, 5.82], [5.27, 7.03, 5.81], [-1.49, 3.12, 5.81], [1.89, 5.08, 8.09], [4.13, 9.01, 8.07], [-0.36, 1.17, 8.04], [3.01, 3.13, 10.32], [5.25, 7.1, 10.25], [-1.48, 3.09, 10.28], [5.32, -0.82, 1.28], [7.55, 3.11, 1.32], [0.81, -0.84, 1.31], [4.18, 1.14, 3.56], [6.42, 5.06, 3.57], [1.93, -2.77, 3.57], [5.3, -0.8, 5.82], [7.54, 3.11, 5.82], [0.78, -0.8, 5.8], [4.16, 1.17, 8.09], [6.38, 5.09, 8.07], [1.91, -2.76, 8.06], [5.3, -0.8, 10.27], [7.52, 3.16, 10.24], [0.75, -0.78, 10.12], [1.19, -1.6, 12.51]]}, "notes_on_the_results": {"doubts": ["For the Mo interstitial, at the interface: the host can rebuild around it into a structure that is 0.71 eV lower in r²SCAN, at the relaxations' settings. That was set aside, so its forms here are only metastable, and a route through rebuilt ones might have a lower top.", "For the Mo interstitial, at the interface: its lowest form has an atom on another element's site, and might come apart.", "For the Mo interstitial, at the interface: its highest hop along [-111] moves 4 atoms at once, by 7.5 Å in all, in a cell only 9.1 Å wide, so its barrier may depend on that width.", "For the Mo interstitial, at the interface: its highest hop along the normal to [-111] moves 4 atoms at once, by 7.5 Å in all, in a cell only 9.1 Å wide, so its barrier may depend on that width."]}, "run_times": ["search for forms and paths on the learned potential PET-MAD (165 atoms): 5,260 s on 16 vCPUs (AMD EPYC).", "r²SCAN relaxations of forms, paths and saddles in the DFT code, 43 runs (82 to 165 atoms): 63 to 3,759 s each on 8 vCPUs (AMD EPYC, AMD EPYC 9755, Intel Xeon).", "search for forms and paths on the learned potential PET-MAD, 21 runs (82 to 165 atoms): 3 to 3,592 s each on 8 vCPUs (AMD EPYC, Intel Xeon).", "r²SCAN relaxations of forms, paths and saddles in the DFT code, in which at least one calculation stopped for want of memory, 3 runs: 1,666 to 11,926 s each on 8 vCPUs (Intel Xeon).", "r²SCAN relaxations of forms, paths and saddles in the DFT code, 3 runs (165 atoms): 1,655 to 4,546 s each on 16 vCPUs (AMD EPYC, Intel Xeon).", "r²SCAN single point, with a search for lower electronic states, in the DFT code, 11 runs (165 atoms): 900 to 2,676 s each on 16 vCPUs (AMD EPYC, Intel Xeon, Intel Xeon 6975P-C).", "PBEsol stresses of the perfect crystal, for its lattice, in the DFT code (3 atoms): 20 s on 16 vCPUs (AMD EPYC).", "PBEsol single point, with a search for lower electronic states, in the DFT code, 4 runs (165 to 433 atoms): 19 to 35 s each on one H100.", "RPBE stresses of the perfect crystal, for its lattice, in the DFT code (3 atoms): 19 s on 16 vCPUs (AMD EPYC).", "RPBE single point, with a search for lower electronic states, in the DFT code, 5 runs (164 to 433 atoms): 23 to 32 s each on one H100.", "r²SCAN single point, with a search for lower electronic states, in the DFT code (164 atoms): 61 s on one H200.", "PBEsol single point, with a search for lower electronic states, in the DFT code (164 atoms): 30 s on one H200.", "r²SCAN single point, with a search for lower electronic states, in the DFT code, 8 runs (81 to 82 atoms): 231 to 1,290 s each on 8 vCPUs (AMD EPYC, Intel Xeon).", "PBEsol single point, with a search for lower electronic states, in the DFT code, 4 runs (81 to 82 atoms): 78 to 129 s each on 8 vCPUs (AMD EPYC, Intel Xeon).", "RPBE single point, with a search for lower electronic states, in the DFT code, 4 runs (81 to 82 atoms): 89 to 140 s each on 8 vCPUs (AMD EPYC, Intel Xeon).", "r²SCAN relaxation (82 atoms): 52 s on 8 vCPUs (AMD EPYC).", "rev-vdW-DF2 stresses of the perfect crystal, for its lattice, in the DFT code (3 atoms): 36 s on 16 vCPUs (Intel Xeon).", "rev-vdW-DF2 single point, with a search for lower electronic states, in the DFT code, 2 runs (81 to 82 atoms): 104 to 112 s each on 8 vCPUs (AMD EPYC).", "r²SCAN relaxation (433 atoms): 21 s on one H100.", "r²SCAN single point, with a search for lower electronic states, in the DFT code, 2 runs (432 to 433 atoms): 69 to 97 s each on one H100.", "rev-vdW-DF2 single point, with a search for lower electronic states, in the DFT code, 2 runs (432 to 433 atoms): 34 to 39 s each on one H100."]}